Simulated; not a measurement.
{"subject": "Diffusion of O along the coincidence interface of Mo(110) with N-terminated wurtzite AlN(000-1)", "series": ["Solutes and the host's own atoms diffusing along the coincidence interface of Mo(110) with N-terminated wurtzite AlN(000-1), in which the moving element changes", "Diffusion of O along interfaces of Mo (bcc), in which the liner or cap changes"], "method": "Plane-wave PAW r²SCAN, at a cutoff of 540 eV, with no spin–orbit coupling, zero-point energy, tunnelling or entropy. The periodic cell has 152 sites and one defect, 8.2 Å from its images. Its size is fixed, as are the atoms at its second interface, 13.3 Å away through the Mo and 10.5 Å on the other side. The perfect crystal's cell has 128 sites, and meshes that are about as dense. A learned potential proposed the defect's forms and the hops between them, some of several atoms at once, from 4.5 Å into the Mo, where heights are negative, to 1.0 Å beyond the interface. The guest wasn't tried on the sites of the AlN or inside that, where it may lie lower. An optimiser of ours then relaxed on r²SCAN's forces the forms that might be lowest, and the forms and saddles of the lowest routes, aiming at 0.03 eV/Å, on 5 k-points and with a Gaussian smearing of 0.25 eV. Those runs had no spin. For some lesser hop it found only a path that stays under the route's top, and no saddle. Hops in which atoms pass from site to site in a ring round the cell were left out. Each relaxed hop was traced from end to end, in steps that move no atom by more than about 1 Å, so a short one may have no points but its ends and its top. No frequencies were calculated. Each energy is a single point on 30 k-points, with a search for lower electronic states, extrapolated from a smearing of 0.15 eV. There the program solves a few k-points and interpolates to the rest, and the search's trials take a coarser mesh. The other methods are such single points on r²SCAN's deciding structures, on 30 k-points, scaled to their own volume of Mo: PBEsol (510 eV, lengths × 0.9932) and RPBE (510 eV, lengths × 1.008). Lengths, charges and moments are r²SCAN's. A route is a chain of hops that carries O on without end, at least partly along the named direction, and its migration barrier is its highest point over that defect's lowest form. Each activation energy counts from the lowest state in its own cell, so where the interface binds the mover it can have a higher one than the crystal and still carry more. An activation energy adds the cost of forming that defect from the lowest state of O in the same cell, with the host's atoms taken from or given to the perfect crystal. O was made to travel only as an interstitial.", "known_errors": "In random cases without a gap, a second search, twice as hard and on another potential, changed the easiest direction's value by 0.03 eV on average (2% of the mean value), and by over 0.1 eV in 4 of 32, and the other direction's by 0.02 eV on average (1% of the mean value), and by over 0.1 eV in 3 of 32. In tests, mostly of metals' grain boundaries, a new search in a cell of about twice the area changed the easiest direction's value by 0.15 eV on average (8% of the mean value), and by over 0.1 eV in 7 of 12, and the other direction's by 0.13 eV on average (6% of the mean value), and by over 0.1 eV in 3 of 11. One ordered boundary or interface at 0 K isn't a real one, which is more disordered and has many routes.", "lab_check": "This sort missed its lab check, of activation energies along wires' interfaces. Differences between liners or caps were off by 0.39 eV, or 128% of their measured size. Real liners and caps are often amorphous, and ours are crystals.", "clean_interface": {"method": "r²SCAN", "surface_cells_of_wire_and_partner": [6, 5], "angle_between_their_shortest_lattice_vectors_deg": 19.5, "wire_strain_percent": 0, "partner_principal_strains_percent": [1.4, -0.6], "wire_thickness_A": 13.3, "partner_thickness_A": 10.4, "wire_atoms_in_a_full_layer": 12, "wire_atoms_added_at_the_interface": 0, "wires_outer_layers": [{"atoms": 12, "spacing_from_the_partners_first_layer_A": 2.01}], "pairs_across_the_interface": {"Mo-Al": {"shortest_A": 2.73, "within_3.3_A": {"pairs_per_nm2": 21.4, "mean_A": 2.97}}, "Mo-N": {"shortest_A": 2.14, "within_2.7_A": {"pairs_per_nm2": 21.4, "mean_A": 2.39}}}, "work_of_separation_J_m2": 4.03, "work_of_parting_one_layer_within_the_wire_J_m2": 5.54, "found_by": "learned potentials' searches over translations and the number of the wire's atoms, with the lowest forms relaxed in r²SCAN. The orientation and termination were chosen, and the interface was kept sharp."}, "doubts": ["Some of these results are doubtful; see the notes after them."], "in_the_perfect_crystal": [{"defect": "O on a site", "searched": {"PET-MAD": {"starts": 5, "forms": 1}, "r²SCAN": {"forms": 1}}, "forms": [{"form": "A", "O": {"neighbours_A": {"Mo": [2.03, 2.18, 2.19, 2.19, 2.19]}, "next_atom_beyond_those_A": 3.43, "Voronoi_volume_A3": 13.4, "from_the_nearest_Mo_site_A": 1.3, "Bader_charge_e": -1.2}, "over_the_lowest_form_eV": {"r²SCAN": 0.0}}], "lowest_form_over_the_lowest_state_of_O_here_eV": {"r²SCAN": 0.33, "PBEsol": 0.28, "RPBE": 0.25}}, {"defect": "O as an interstitial", "searched": {"PET-MAD": {"starts": 22, "forms": 2, "paths": 24}, "r²SCAN": {"forms": 1, "paths": 1, "further_tops_looked_at": 3}}, "forms": [{"form": "A", "O": {"neighbours_A": {"Mo": [1.93, 1.93, 2.19, 2.22, 2.27, 2.31]}, "next_atom_beyond_those_A": 3.49, "Voronoi_volume_A3": 9.8, "Bader_charge_e": -1.29}, "over_the_lowest_form_eV": {"r²SCAN": 0.02}}], "lowest_form_over_the_lowest_state_of_O_here_eV": {"r²SCAN": 0.0, "PBEsol": 0.0, "RPBE": 0.0}, "main_hops": [{"hop": 1, "between_forms": ["A", "A"], "atoms_that_move_A": [["O", 1.63]], "O_at_the_top": {"neighbours_A": {"Mo": [1.95, 1.96, 1.97, 1.97]}, "next_atom_beyond_those_A": 2.86, "Voronoi_volume_A3": 10.2, "Bader_charge_e": -1.24}, "top_over_its_two_ends_eV": {"r²SCAN": [-0.02, -0.02]}, "top_over_the_lowest_form_eV": {"r²SCAN": 0.0}}], "lowest_route_in_any_direction": {"hops_in_a_repeat": 2, "repeat_A": 3.15, "highest_hop": 1, "migration_barrier_eV": {"r²SCAN": 0.02, "PBEsol": 0.07, "RPBE": 0.1}}}], "at_the_interface": [{"defect": "O on a site", "searched": {"PET-MAD": {"starts": 28, "forms": 13}, "r²SCAN": {"forms": 5}}, "forms": [{"form": "A", "O": {"height_A": -1.09, "neighbours_A": {"Mo": [2.05, 2.07, 2.08, 2.12]}, "next_atom_beyond_those_A": 2.6, "Voronoi_volume_A3": 13.0, "from_the_nearest_Mo_site_A": 1.56, "Bader_charge_e": -1.17}, "over_the_lowest_form_eV": {"r²SCAN": 0.0}}], "lowest_form_over_the_lowest_state_of_O_here_eV": {"r²SCAN": 0.0, "PBEsol": 0.0, "RPBE": 0.0}}, {"defect": "O as an interstitial", "searched": {"PET-MAD": {"starts": 198, "forms": 58, "paths": 952}, "r²SCAN": {"forms": 11, "paths": 10, "further_tops_looked_at": 27}}, "forms": [{"form": "A", "O": {"height_A": -1.07, "neighbours_A": {"Mo": [2.03, 2.03, 2.1, 2.15, 2.2]}, "next_atom_beyond_those_A": 2.59, "Voronoi_volume_A3": 10.2, "Bader_charge_e": -1.23}, "over_the_lowest_form_eV": {"r²SCAN": 0.0}}, {"form": "B", "O": {"height_A": -1.06, "neighbours_A": {"Mo": [2.01, 2.03, 2.12, 2.17, 2.17]}, "next_atom_beyond_those_A": 2.58, "Voronoi_volume_A3": 10.0, "Bader_charge_e": -1.25}, "over_the_lowest_form_eV": {"r²SCAN": 0.3}}, {"form": "C", "O": {"height_A": -1.1, "neighbours_A": {"Mo": [2.05, 2.06, 2.1, 2.15, 2.17], "N": [2.54]}, "next_atom_beyond_those_A": 2.97, "Voronoi_volume_A3": 10.2, "Bader_charge_e": -1.23}, "over_the_lowest_form_eV": {"r²SCAN": 0.73}}, {"form": "D", "O": {"height_A": -1.06, "neighbours_A": {"Mo": [1.99, 2.0, 2.05, 2.12]}, "next_atom_beyond_those_A": 2.54, "Voronoi_volume_A3": 10.6, "Bader_charge_e": -1.21}, "over_the_lowest_form_eV": {"r²SCAN": 0.74}}, {"form": "E", "O": {"height_A": -1.03, "neighbours_A": {"Mo": [2.0, 2.0, 2.04, 2.14]}, "next_atom_beyond_those_A": 2.54, "Voronoi_volume_A3": 10.4, "Bader_charge_e": -1.23}, "over_the_lowest_form_eV": {"r²SCAN": 0.78}}, {"form": "F", "O": {"height_A": -1.14, "neighbours_A": {"Mo": [2.03, 2.04, 2.09, 2.14, 2.21]}, "next_atom_beyond_those_A": 2.8, "Voronoi_volume_A3": 10.5, "Bader_charge_e": -1.23}, "atoms_between_sites": ["Mo", "O"], "host_atoms_well_off_their_sites": 1, "over_the_lowest_form_eV": {"r²SCAN": 0.95}}, {"form": "G", "O": {"height_A": -1.04, "neighbours_A": {"Mo": [1.94, 1.94, 2.04, 2.12]}, "next_atom_beyond_those_A": 2.54, "Voronoi_volume_A3": 10.5, "Bader_charge_e": -1.2}, "over_the_lowest_form_eV": {"r²SCAN": 1.11}}, {"form": "H", "O": {"height_A": -1.76, "neighbours_A": {"Mo": [1.97, 2.0, 2.01, 2.2]}, "next_atom_beyond_those_A": 2.55, "Voronoi_volume_A3": 10.7, "Bader_charge_e": -1.25}, "over_the_lowest_form_eV": {"r²SCAN": 1.29}}], "lowest_form_over_the_lowest_state_of_O_here_eV": {"r²SCAN": 0.27, "PBEsol": 0.31, "RPBE": 0.43}, "main_hops": [{"hop": 1, "between_forms": ["B", "D"], "atoms_that_move_A": [["O", 2.55]], "O_at_the_top": {"height_A": -1.65, "neighbours_A": {"Mo": [1.99, 2.03, 2.08, 2.09]}, "next_atom_beyond_those_A": 2.59, "Voronoi_volume_A3": 11.2, "Bader_charge_e": -1.23}, "top_over_its_two_ends_eV": {"r²SCAN": [1.5, 1.05]}, "top_over_the_lowest_form_eV": {"r²SCAN": 1.79}}, {"hop": 2, "between_forms": ["H", "B"], "atoms_that_move_A": [["O", 1.78], ["Mo", 0.85]], "O_at_the_top": {"height_A": -1.69, "neighbours_A": {"Mo": [1.94, 1.96, 1.98]}, "next_atom_beyond_those_A": 2.33, "Voronoi_volume_A3": 10.8, "Bader_charge_e": -1.24}, "top_over_its_two_ends_eV": {"r²SCAN": [0.54, 1.54]}, "top_over_the_lowest_form_eV": {"r²SCAN": 1.83}}, {"hop": 3, "between_forms": ["F", "E"], "atoms_that_move_A": [["O", 2.97], ["Mo", 0.94]], "O_at_the_top": {"height_A": -1.57, "neighbours_A": {"Mo": [1.95, 1.97, 2.02, 2.08]}, "next_atom_beyond_those_A": 2.51, "Voronoi_volume_A3": 10.4, "Bader_charge_e": -1.23}, "top_over_its_two_ends_eV": {"r²SCAN": [0.91, 1.07]}, "top_over_the_lowest_form_eV": {"r²SCAN": 1.86}}, {"hop": 4, "between_forms": ["G", "C"], "atoms_that_move_A": [["O", 2.56]], "O_at_the_top": {"height_A": -1.95, "neighbours_A": {"Mo": [1.95, 1.97, 1.98, 2.01]}, "next_atom_beyond_those_A": 2.85, "Voronoi_volume_A3": 10.4, "Bader_charge_e": -1.24}, "top_over_its_two_ends_eV": {"r²SCAN": [0.77, 1.15]}, "top_over_the_lowest_form_eV": {"r²SCAN": 1.88}}], "lowest_route_along_[-111]": {"hops_in_a_repeat": 10, "repeat_A": {"[-111]": 2.73, "[1-12]": 7.72}, "highest_hop": 4, "migration_barrier_eV": {"r²SCAN": 1.88, "PBEsol": 1.81, "RPBE": 1.73}}, "lowest_route_along_[1-12]": {"hops_in_a_repeat": 10, "repeat_A": {"[-111]": 2.73, "[1-12]": 7.72}, "highest_hop": 4, "migration_barrier_eV": {"r²SCAN": 1.88, "PBEsol": 1.81, "RPBE": 1.73}}}], "result": {"in the perfect crystal": {"carried_in_r²SCAN_by": "O as an interstitial", "activation_energy_eV": {"r²SCAN": 0.02, "PBEsol": 0.07, "RPBE": 0.1}}, "along [-111]": {"carried_in_r²SCAN_by": "O as an interstitial", "activation_energy_eV": {"r²SCAN": 2.15, "PBEsol": 2.12, "RPBE": 2.16}}, "along [1-12]": {"carried_in_r²SCAN_by": "O as an interstitial", "activation_energy_eV": {"r²SCAN": 2.15, "PBEsol": 2.12, "RPBE": 2.16}}, "segregation_energy_eV_negative_if_bound": {"r²SCAN": -2.49, "PBEsol": -2.29, "RPBE": -2.42}, "easiest_top_over_the_lowest_state_in_the_perfect_crystal_eV": {"r²SCAN": -0.34, "PBEsol": -0.17, "RPBE": -0.26}, "easiest_direction_less_the_perfect_crystal_eV": {"r²SCAN": 2.13, "PBEsol": 2.05, "RPBE": 2.06}, "agreement": "The methods agree on the sign. In r²SCAN, PBEsol and RPBE the activation energy is higher along the interface. They span 0.08 eV, or 4% of the largest.", "with_the_segregation_energy_counted": {"about": "That difference plus the segregation energy is the change in the activation energy of the flux of O, while it's dilute and in equilibrium with the perfect crystal. A strongly bound one soon fills its sites, and then gains less.", "easiest_direction_less_the_perfect_crystal_eV": {"r²SCAN": -0.36, "PBEsol": -0.24, "RPBE": -0.36}, "agreement": "The methods agree on the sign. In r²SCAN, PBEsol and RPBE that flux has a lower activation energy along the interface. They span 0.12 eV, or 33% of the largest."}, "log10_rates": {"about": "The common logarithm of (kT/h) exp(−E/kT), per second, with that activation energy as E. The prefactor is assumed, and entropies and correlation are left out, so it may be off by a few powers of ten.", "at_100_C": {"easiest direction": {"r²SCAN": -16.1, "PBEsol": -15.7, "RPBE": -16.3, "spread": 0.6}, "perfect crystal": {"r²SCAN": 12.6, "PBEsol": 11.9, "RPBE": 11.5, "spread": 1.1}}, "at_400_C": {"easiest direction": {"r²SCAN": -2.9, "PBEsol": -2.7, "RPBE": -3.0, "spread": 0.3}, "perfect crystal": {"r²SCAN": 13.0, "PBEsol": 12.6, "RPBE": 12.4, "spread": 0.6}}}}, "structures": {"of": "O as an interstitial, at the interface, relaxed in r²SCAN", "cell_A": [[-2.7286, 7.7175, 0.0], [-10.9142, 0.0, 0.0], [-1.0442, -0.6612, 23.7837]], "interface_at_z_A": 11.89, "symbols": "Mo Mo Mo Mo Mo Mo N N N N N Al Al Al Al Al Mo Mo Mo Mo Mo Mo N N N N N Al Al Al Al Al Mo Mo Mo Mo Mo Mo Mo Mo Mo Mo Mo Mo Mo Mo Mo Mo Mo Mo Mo Mo Mo Mo Mo Mo Mo Mo Mo Mo Mo Mo N N N N N Al Al Al Al Al N N N N N Al Al Al Al Al N N N N N Al Al Al Al Al Mo Mo Mo Mo Mo Mo Mo Mo Mo Mo Mo Mo Mo Mo Mo Mo Mo Mo Mo Mo Mo Mo Mo Mo Mo Mo Mo Mo Mo Mo N N N N N Al Al Al Al Al N N N N N Al Al Al Al Al N N N N N Al Al Al Al Al O", "lowest_form_A": [[-7.07, 6.2, 23.65], [-5.21, 1.09, 23.52], [-6.07, 3.68, 23.65], [-4.33, 6.13, 23.61], [-2.48, 1.01, 23.63], [-3.35, 3.6, 23.63], [-8.13, 5.99, 20.38], [-5.42, 1.34, 20.42], [-5.43, 4.42, 20.34], [-2.67, -0.19, 20.37], [-2.71, 2.91, 20.39], [-6.33, -0.21, 21.06], [-6.36, 2.88, 21.02], [-6.3, 5.96, 21.0], [-3.6, 1.35, 21.03], [-3.64, 4.48, 21.0], [-1.61, 6.2, 23.65], [0.25, 1.09, 23.52], [-0.61, 3.68, 23.65], [1.13, 6.13, 23.61], [2.97, 1.01, 23.63], [2.11, 3.6, 23.63], [-2.67, 5.99, 20.38], [0.04, 1.34, 20.42], [0.03, 4.42, 20.34], [2.79, -0.19, 20.37], [2.75, 2.91, 20.39], [-0.88, -0.21, 21.06], [-0.9, 2.88, 21.02], [-0.84, 5.96, 21.0], [1.86, 1.35, 21.03], [1.82, 4.48, 21.0], [-6.89, 5.56, 2.02], [-5.07, 0.43, 2.01], [-5.96, 2.98, 2.0], [-4.15, 5.57, 2.03], [-2.35, 0.42, 1.99], [-3.25, 2.98, 2.01], [-2.33, 4.26, 4.23], [-3.25, 6.84, 4.23], [-1.42, 1.7, 4.24], [-5.06, 4.26, 4.24], [-5.97, 6.84, 4.24], [-4.15, 1.69, 4.22], [-3.23, 2.97, 6.46], [-4.14, 5.53, 6.48], [-2.33, 0.38, 6.46], [-5.97, 2.97, 6.44], [-6.88, 5.53, 6.45], [-5.07, 0.39, 6.45], [-4.19, 1.67, 8.67], [-5.06, 4.25, 8.66], [-5.94, 6.81, 8.7], [-1.44, 1.63, 8.69], [-2.29, 4.24, 8.72], [-3.2, 6.82, 8.69], [-5.21, 0.27, 10.91], [-6.09, 3.0, 10.92], [-6.69, 5.57, 10.92], [-2.24, 0.34, 10.87], [-3.57, 2.62, 10.88], [-4.12, 5.41, 10.82], [-0.91, -0.12, 12.84], [-6.34, 2.92, 13.03], [-6.41, 5.98, 13.03], [-3.6, 1.36, 12.79], [-3.69, 4.5, 12.98], [-8.2, 6.0, 13.5], [-5.43, 1.38, 13.5], [-5.45, 4.47, 13.57], [-2.72, -0.2, 13.52], [-2.7, 2.96, 13.52], [-8.19, 6.0, 15.4], [-5.41, 1.36, 15.39], [-5.44, 4.46, 15.46], [-2.7, -0.16, 15.4], [-2.71, 2.91, 15.41], [-0.89, -0.16, 16.01], [-6.35, 2.9, 16.01], [-6.37, 6.01, 15.99], [-3.62, 1.38, 16.02], [-3.63, 4.47, 16.0], [-6.35, -0.18, 17.89], [-6.36, 2.89, 17.9], [-6.36, 6.0, 17.88], [-3.63, 1.37, 17.9], [-3.62, 4.46, 17.89], [-8.15, 6.0, 18.49], [-5.43, 1.35, 18.51], [-5.44, 4.44, 18.46], [-2.69, -0.18, 18.49], [-2.71, 2.91, 18.5], [-1.43, 5.55, 2.02], [0.39, 0.42, 2.01], [-0.5, 2.97, 2.0], [1.31, 5.57, 2.03], [3.11, 0.42, 1.99], [2.21, 2.98, 2.01], [3.13, 4.26, 4.23], [2.21, 6.84, 4.24], [4.03, 1.7, 4.24], [0.4, 4.26, 4.24], [-0.52, 6.84, 4.24], [1.3, 1.69, 4.23], [2.21, 2.98, 6.47], [1.31, 5.54, 6.45], [3.13, 0.4, 6.45], [-0.53, 2.97, 6.45], [-1.42, 5.54, 6.45], [0.39, 0.41, 6.46], [1.29, 1.7, 8.66], [0.43, 4.28, 8.67], [-0.47, 6.86, 8.67], [4.0, 1.68, 8.7], [3.13, 4.25, 8.67], [2.25, 6.82, 8.68], [0.34, 0.42, 10.9], [-0.57, 2.9, 10.84], [-1.07, 5.81, 10.91], [3.19, 0.5, 10.87], [2.03, 2.91, 10.91], [1.4, 5.44, 10.87], [4.53, -0.14, 12.85], [-0.9, 2.94, 12.99], [-0.94, 5.99, 13.05], [1.87, 1.38, 12.79], [1.82, 4.43, 12.87], [-2.75, 6.02, 13.52], [0.02, 1.41, 13.5], [0.01, 4.45, 13.52], [2.73, -0.19, 13.51], [2.78, 2.92, 13.55], [-2.72, 6.02, 15.42], [0.05, 1.37, 15.39], [0.04, 4.46, 15.43], [2.76, -0.15, 15.4], [2.75, 2.91, 15.42], [4.56, -0.17, 16.0], [-0.89, 2.91, 15.99], [-0.9, 6.01, 15.98], [1.83, 1.37, 16.02], [1.83, 4.46, 16.02], [-0.89, -0.17, 17.89], [-0.9, 2.89, 17.89], [-0.89, 6.0, 17.88], [1.83, 1.36, 17.91], [1.84, 4.46, 17.9], [-2.69, 6.0, 18.48], [0.02, 1.36, 18.51], [0.02, 4.44, 18.46], [2.76, -0.18, 18.49], [2.75, 2.91, 18.5], [-2.29, 4.19, 10.82]], "top_of_the_easiest_route_A": [[-7.07, 6.2, 23.65], [-5.21, 1.09, 23.52], [-6.07, 3.68, 23.65], [-4.33, 6.13, 23.61], [-2.48, 1.01, 23.63], [-3.35, 3.6, 23.63], [-8.13, 5.99, 20.38], [-5.42, 1.34, 20.42], [-5.43, 4.42, 20.34], [-2.67, -0.19, 20.37], [-2.71, 2.91, 20.39], [-6.33, -0.21, 21.06], [-6.36, 2.88, 21.02], [-6.3, 5.96, 21.0], [-3.6, 1.35, 21.03], [-3.64, 4.48, 21.0], [-1.61, 6.2, 23.65], [0.25, 1.09, 23.52], [-0.61, 3.68, 23.65], [1.13, 6.13, 23.61], [2.97, 1.01, 23.63], [2.11, 3.6, 23.63], [-2.67, 5.99, 20.38], [0.04, 1.34, 20.42], [0.03, 4.42, 20.34], [2.79, -0.19, 20.37], [2.75, 2.91, 20.39], [-0.88, -0.21, 21.06], [-0.9, 2.88, 21.02], [-0.84, 5.96, 21.0], [1.86, 1.35, 21.03], [1.82, 4.48, 21.0], [-6.89, 5.57, 2.02], [-5.07, 0.44, 2.01], [-5.96, 2.99, 2.0], [-4.14, 5.58, 2.03], [-2.35, 0.43, 1.98], [-3.24, 2.99, 2.0], [-2.33, 4.29, 4.22], [-3.25, 6.86, 4.22], [-1.42, 1.71, 4.23], [-5.06, 4.29, 4.23], [-5.97, 6.86, 4.23], [-4.15, 1.71, 4.22], [-3.23, 3.01, 6.46], [-4.15, 5.57, 6.45], [-2.33, 0.43, 6.44], [-5.96, 3.0, 6.43], [-6.87, 5.56, 6.45], [-5.04, 0.42, 6.45], [-4.15, 1.72, 8.65], [-5.04, 4.31, 8.67], [-5.93, 6.86, 8.7], [-1.48, 1.71, 8.68], [-2.32, 4.29, 8.68], [-3.21, 6.85, 8.68], [-5.0, 0.43, 10.85], [-5.96, 3.02, 10.9], [-6.71, 5.64, 10.9], [-2.25, 0.48, 10.86], [-3.44, 3.01, 10.92], [-4.07, 5.5, 10.86], [-0.92, -0.16, 12.86], [-6.32, 2.9, 13.01], [-6.38, 5.95, 13.02], [-3.6, 1.34, 12.77], [-3.63, 4.42, 12.88], [-8.17, 5.97, 13.53], [-5.43, 1.35, 13.5], [-5.42, 4.43, 13.53], [-2.72, -0.21, 13.51], [-2.68, 2.89, 13.55], [-8.17, 5.98, 15.41], [-5.41, 1.34, 15.39], [-5.42, 4.44, 15.43], [-2.7, -0.18, 15.4], [-2.71, 2.89, 15.42], [-0.89, -0.19, 16.0], [-6.33, 2.89, 16.01], [-6.35, 5.98, 15.99], [-3.62, 1.35, 16.02], [-3.62, 4.44, 16.02], [-6.34, -0.19, 17.89], [-6.35, 2.88, 17.9], [-6.35, 5.99, 17.88], [-3.63, 1.35, 17.91], [-3.62, 4.44, 17.9], [-8.15, 5.99, 18.49], [-5.43, 1.34, 18.52], [-5.43, 4.43, 18.47], [-2.69, -0.19, 18.49], [-2.7, 2.9, 18.5], [-1.43, 5.57, 2.02], [0.39, 0.44, 2.01], [-0.5, 2.99, 2.0], [1.31, 5.58, 2.03], [3.11, 0.43, 1.99], [2.21, 2.99, 2.01], [3.12, 4.28, 4.23], [2.21, 6.86, 4.22], [4.04, 1.71, 4.24], [0.4, 4.28, 4.24], [-0.52, 6.86, 4.24], [1.31, 1.71, 4.22], [2.23, 3.0, 6.47], [1.31, 5.57, 6.46], [3.12, 0.43, 6.46], [-0.53, 3.02, 6.42], [-1.42, 5.58, 6.45], [0.39, 0.42, 6.45], [1.15, 1.76, 8.58], [0.41, 4.33, 8.68], [-0.46, 6.84, 8.71], [4.12, 1.68, 8.64], [3.14, 4.3, 8.69], [2.27, 6.83, 8.67], [0.22, 0.36, 10.83], [-0.62, 3.04, 10.92], [-1.25, 5.65, 10.89], [3.46, 0.34, 10.97], [1.78, 3.12, 11.1], [1.42, 5.57, 10.94], [4.52, -0.2, 12.91], [-0.9, 2.91, 13.04], [-0.94, 5.97, 13.02], [1.89, 1.38, 12.86], [1.82, 4.41, 12.92], [-2.73, 5.98, 13.49], [0.04, 1.37, 13.5], [0.01, 4.44, 13.55], [2.71, -0.2, 13.56], [2.82, 2.88, 13.59], [-2.72, 5.99, 15.4], [0.05, 1.34, 15.4], [0.04, 4.44, 15.44], [2.75, -0.18, 15.43], [2.76, 2.9, 15.45], [4.57, -0.19, 16.01], [-0.88, 2.89, 16.0], [-0.9, 5.98, 16.0], [1.83, 1.36, 16.03], [1.84, 4.44, 16.03], [-0.89, -0.19, 17.89], [-0.9, 2.88, 17.89], [-0.9, 5.99, 17.88], [1.83, 1.36, 17.92], [1.84, 4.44, 17.91], [-2.69, 5.99, 18.49], [0.02, 1.34, 18.51], [0.02, 4.43, 18.47], [2.76, -0.19, 18.49], [2.75, 2.9, 18.5], [2.58, 1.75, 9.94]]}, "notes_on_the_results": {"doubts": ["For O as an interstitial, in the perfect crystal: its path is nearly flat, and in r²SCAN, PBEsol and RPBE the point that the search took for its top lies under its lowest form, so the energies count from that point, and the barrier is the size of their difference."]}, "run_times": ["search for forms and paths on the learned potential PET-MAD, 19 runs (128 to 153 atoms): 2 to 2,066 s each on 8 vCPUs (AMD EPYC, Intel Xeon).", "search for forms and paths on the learned potential PET-MAD, 2 runs (152 to 153 atoms): 3 to 5,806 s each on 16 vCPUs (AMD EPYC).", "r²SCAN relaxations of forms, paths and saddles in the DFT code, 45 runs (128 to 153 atoms): 160 to 7,339 s each on 8 vCPUs (AMD EPYC, AMD EPYC 9755, Intel Xeon).", "r²SCAN single point, with a search for lower electronic states, in the DFT code, 17 runs (128 to 153 atoms): 33 to 51 s each on one H100.", "PBEsol stresses of the perfect crystal, for its lattice, in the DFT code (1 atoms): 5 s on 16 vCPUs (AMD EPYC).", "PBEsol single point, with a search for lower electronic states, in the DFT code, 7 runs (129 to 153 atoms): 22 to 43 s each on one H100.", "RPBE stresses of the perfect crystal, for its lattice, in the DFT code (1 atoms): 4 s on 16 vCPUs (AMD EPYC).", "RPBE single point, with a search for lower electronic states, in the DFT code, 6 runs (129 to 153 atoms): 20 to 51 s each on one H100.", "r²SCAN single point, with a search for lower electronic states, in the DFT code (128 atoms): 411 s on 16 vCPUs (Intel Xeon).", "PBEsol single point, with a search for lower electronic states, in the DFT code, 2 runs (128 atoms): 219 to 408 s each on 16 vCPUs (AMD EPYC, Intel Xeon).", "RPBE single point, with a search for lower electronic states, in the DFT code, 3 runs (128 to 129 atoms): 174 to 499 s each on 16 vCPUs (AMD EPYC, Intel Xeon)."]}